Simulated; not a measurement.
{"series": "Single impacts of Ar at 50 eV on bare Si(100), with buckled dimers (p(2×2)), after adding 13.5 F per nm², at 30° from the normal", "what_changes": "the aim, and with it the azimuth", "about": "These values are gathered from the members' own records, and the series may have further members that aren't given here. A pair of members is compared in the methods that have both. The methods disagree on it if two put it in opposite orders, each by more than any stated margin, and it's otherwise too close to tell if one is within that margin. Signs are counted likewise. A percentage is null where the mean size is within the margin. Agreement between methods doesn't show that they're right.", "quantities": [{"quantity": "the share of its energy that the projectile takes away, in %", "methods_and_checks": ["Each value is from one trajectory of a neutral atom into a slab at rest, by Born–Oppenheimer dynamics in VASP in the functional that is named. It hasn't been checked against measurements. The periodic cells are small, which can change what leaves and the damage. Such cells were tested against much larger ones with Ar, on a learned potential. Where either cell lost an atom off its top, both lost as many in about 70%. The counts of broken bonds differed by 28% of their mean. Bonds are judged by distance."], "members": [{"member": "point 1 of an evenly scattered sequence", "note": "In r²SCAN: The Ar is reflected, and keeps 0.61 eV (1.2% of its energy). Nothing else leaves within 702 fs. Once relaxed, atoms of the slab that have moved by over 1 Å: 4 Si and 11 F (the deepest began 2.1 Å beneath the host's top), of which 3 took a like atom's place (3 with no change of bonds, as when a group turns). The furthest move is 4.71 Å. Bonds between its remaining atoms that are broken: 4 Si–F and 3 Si–Si. New ones: 5 Si–F and 2 Si–Si (1.58 to 2.47 Å). Its own record lists a doubt.", "r²SCAN": 1.2}, {"member": "point 2 of an evenly scattered sequence", "note": "In r²SCAN: The Ar is reflected, and keeps 2.47 eV (4.9% of its energy). Knocked off the top: SiF₂. Once relaxed, atoms of the slab that have moved by over 1 Å: 2 Si and 9 F (the deepest began 1.0 Å beneath the host's top), of which 3 took a like atom's place (2 with no change of bonds, as when a group turns). The furthest move is 5.17 Å. Bonds between its remaining atoms that are broken: 4 Si–Si and 3 Si–F. New ones: 4 Si–F and 3 Si–Si (1.59 to 2.46 Å). Its own record lists a doubt.", "r²SCAN": 4.9}]}, {"quantity": "the projectile's greatest depth beneath the host's highest atom, in Å", "methods_and_checks": ["Each value is from one trajectory of a neutral atom into a slab at rest, by Born–Oppenheimer dynamics in VASP in the functional that is named. It hasn't been checked against measurements."], "members": [{"member": "point 1 of an evenly scattered sequence", "note": "Its own record lists a doubt.", "r²SCAN": 2.03}, {"member": "point 2 of an evenly scattered sequence", "note": "Its own record lists a doubt.", "r²SCAN": 1.72}]}, {"quantity": "the greatest kinetic energy of any of the slab's atoms, in eV", "methods_and_checks": ["Each value is from one trajectory of a neutral atom into a slab at rest, by Born–Oppenheimer dynamics in VASP in the functional that is named. It hasn't been checked against measurements."], "members": [{"member": "point 1 of an evenly scattered sequence", "note": "Its own record lists a doubt.", "r²SCAN": 11.69}, {"member": "point 2 of an evenly scattered sequence", "note": "Its own record lists a doubt.", "r²SCAN": 14.94}]}, {"quantity": "the potential energy at the step with the greatest force on the projectile, in eV", "methods_and_checks": ["Single points in VASP on structures from one r²SCAN trajectory for each member, counted from the slab at rest and the projectile far away. All the methods share those structures, and what an impact leaves is partly chance, so their agreement doesn't make a jump between members a trend. No such energy has been checked against a measurement."], "members": [{"member": "point 1 of an evenly scattered sequence", "note": "Its own record lists a doubt.", "r²SCAN": 17.98, "r²SCAN+rVV10": 17.8, "PBEsol": 17.17, "RPBE": 18.72}, {"member": "point 2 of an evenly scattered sequence", "note": "Its own record lists a doubt.", "r²SCAN": 22.09, "r²SCAN+rVV10": 21.9, "PBEsol": 21.12, "RPBE": 22.7}], "agreement": {"margin": 0.2, "all methods": {"on_each_member's_sign": {"agree": 2, "disagree": 0}, "on_each_pair's_order": {"agree": 1, "disagree": 0}}, "r²SCAN+rVV10 against r²SCAN": {"on_each_member's_sign": {"agree": 2, "disagree": 0}, "on_each_pair's_order": {"agree": 1, "disagree": 0}, "mean_difference": -0.185, "mean_absolute_difference_as_percent_of_the_mean_size": 0.9, "mean_absolute_difference_in_changes_between_members_as_percent_of_their_mean_size": 0.2}, "PBEsol against r²SCAN": {"on_each_member's_sign": {"agree": 2, "disagree": 0}, "on_each_pair's_order": {"agree": 1, "disagree": 0}, "mean_difference": -0.89, "mean_absolute_difference_as_percent_of_the_mean_size": 4.4, "mean_absolute_difference_in_changes_between_members_as_percent_of_their_mean_size": 3.9}, "RPBE against r²SCAN": {"on_each_member's_sign": {"agree": 2, "disagree": 0}, "on_each_pair's_order": {"agree": 1, "disagree": 0}, "mean_difference": 0.675, "mean_absolute_difference_as_percent_of_the_mean_size": 3.4, "mean_absolute_difference_in_changes_between_members_as_percent_of_their_mean_size": 3.2}}}, {"quantity": "the lasting energy of the relaxed slab and of all that left it, in eV", "methods_and_checks": ["Single points in VASP on structures from one r²SCAN trajectory for each member, counted from the slab at rest and the projectile far away. All the methods share those structures, and what an impact leaves is partly chance, so their agreement doesn't make a jump between members a trend. No such energy has been checked against a measurement. The periodic cells are small, which can change what leaves and the damage. Such cells were tested against much larger ones with Ar, on a learned potential. Where either cell lost an atom off its top, both lost as many in about 70%. The counts of broken bonds differed by 28% of their mean. Bonds are judged by distance."], "members": [{"member": "point 1 of an evenly scattered sequence", "note": "One k-point couples the damage to its periodic images, so each method's value includes +0.36 eV, by which a shifted 2×2 mesh changes r²SCAN's on the same structures. Its own record lists a doubt.", "r²SCAN": 5.63, "r²SCAN+rVV10": 5.75, "PBEsol": 4.99, "RPBE": 5.03}, {"member": "point 2 of an evenly scattered sequence", "note": "One k-point couples the damage to its periodic images, so each method's value includes +0.13 eV, by which a shifted 2×2 mesh changes r²SCAN's on the same structures. Its own record lists a doubt.", "r²SCAN": 5.59, "r²SCAN+rVV10": 5.83, "PBEsol": 5.24, "RPBE": 4.83}], "agreement": {"margin": 0.3, "all methods": {"on_each_member's_sign": {"agree": 2, "disagree": 0}, "on_each_pair's_order": {"agree": 0, "disagree": 0, "too_close_to_tell": 1}}, "r²SCAN+rVV10 against r²SCAN": {"on_each_member's_sign": {"agree": 2, "disagree": 0}, "on_each_pair's_order": {"agree": 0, "disagree": 0, "too_close_to_tell": 1}, "mean_difference": 0.18, "mean_absolute_difference_as_percent_of_the_mean_size": 3.2, "mean_absolute_difference_in_changes_between_members_as_percent_of_their_mean_size": null}, "PBEsol against r²SCAN": {"on_each_member's_sign": {"agree": 2, "disagree": 0}, "on_each_pair's_order": {"agree": 0, "disagree": 0, "too_close_to_tell": 1}, "mean_difference": -0.495, "mean_absolute_difference_as_percent_of_the_mean_size": 8.8, "mean_absolute_difference_in_changes_between_members_as_percent_of_their_mean_size": null}, "RPBE against r²SCAN": {"on_each_member's_sign": {"agree": 2, "disagree": 0}, "on_each_pair's_order": {"agree": 0, "disagree": 0, "too_close_to_tell": 1}, "mean_difference": -0.68, "mean_absolute_difference_as_percent_of_the_mean_size": 12.1, "mean_absolute_difference_in_changes_between_members_as_percent_of_their_mean_size": null}}}]}